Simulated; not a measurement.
{"material": "Pm-3m HoTl(110) on P4mm BaTiO₃(100)", "family": "metals on semiconductors and insulators", "design": {"substrate": "BaTiO3", "film": "HoTl", "fit": 1}, "method": "One abrupt interface between two stoichiometric slabs in vacuum, at 0 K, with the film strained to the substrate. Indices are on the axes of each space group's standard setting. Each crystal was relaxed beforehand in r²SCAN+rVV10 in VASP. The learned potential PET-MAD ranked its faces and endings, and with D3 chose the arrangement, and but for magnetic metals and some other magnets set the film's thinning and inner displacements and each slab's far face, which DFT holds as they are. r²SCAN+rVV10 in our DFT code (PAW, 480 eV, dipole correction) relaxed up to 6 Å on each side of the interface, and the same atoms of each slab alone, for up to three pairs of endings. The values are those of the pair with the highest work of separation less the cost of its two cuts, which is the potential's less what the bare slabs gain in DFT. Band edges are those of the unstrained bulk crystals in HSE06, plus any spin–orbit shift from r²SCAN in VASP, lined up by the atoms' potentials in each slab's middle, and followed to the interface along any field there.", "check_against_measurements": {"summary": "The barriers were compared with published measurements on 249 pairs, whatever face was measured and with a pair's two barriers related by its measured gap, and were 0.45 eV off for electrons and 0.53 for holes (root mean square), with the largest misses on wide gaps. Their differences between two substrates under one metal beat predicting none, though for electrons only narrowly without the gaps of over 5 eV, but those between two metals on one substrate didn't: they were 0.44 eV off against 0.38, though 70% of those measured at 0.2 eV or more had the right sign. The works were compared with those of 62 pairs, mostly from liquid drops on ceramics or glass and then raised by 28% (the median by which the solid metals' calculated surface energies exceed their liquids' measured surface tensions), and were 0.76 J/m² too high on average, most of all on nitrides, SiC and diamond, and their differences were worse than predicting none (1.04 against 0.54 J/m²). The dipole is unchecked. Where two metals' barriers were calculated to differ by 0.65 eV or more, the measured difference was typically a third of that, so a ranking of metals is the calculation's, and may not hold in real contacts. The 25 electron barriers that were calculated at 0.6 eV or less, with 1.5 eV or more for holes, were 0.5 eV too low on average. About a fifth of the library was added after this comparison: most of its magnets, ordered alloys and semimetals, every crystal of over 24 atoms, and those with Pr, Nd or a noble gas. Eleven electron barriers with those metals, seven of them Cr's, were then 0.77 eV off, or 0.43 without Cr on BN, which was 2.2 eV too low. Three more were stopped unfinished.", "properties": {"electron barrier": {"bar": "missed, with an error in a change of substrate of 0.63 eV, against a bar of 0.40 and 1.31 for predicting no change", "least_change_taken_as_resolved": "0.65 eV"}, "hole barrier": {"bar": "missed, with an error in a change of substrate of 0.80 eV, against a bar of 0.40 and 1.71 for predicting no change", "least_change_taken_as_resolved": "0.8 eV"}}, "failed": {"a barrier's change between two metals on one substrate": "an error of 0.44 eV, against a bar of 0.40 and 0.38 for predicting no change", "work of separation": "an error in a change of 1.04 J/m², against a bar of 0.45 and 0.54 for predicting no change"}}, "known_limit": "Against measurements of liquid metals on crystals with a gap, this method's works of separation did worse than predicting no change. They are those of ideal, clean faces, and can be many times the measured ones, above all on diamond, SiC and nitrides. Where our DFT code holds a lanthanide's 4f shell in the core, it uses pslibrary's PAW files with an added f projector. That projector was set by agreement with VASP, so a repeat in VASP isn't wholly independent.", "warnings": ["The 4f electrons of Ho are held in the core, as for a trivalent atom, by pslibrary's PAW files with an added f projector that was set by agreement with VASP.", "Nothing tests how far the two crystals would react in time, or whether this interface could be grown. Other faces, endings or oxygen contents can give very different values."], "caution": "Some of these results are doubtful; see the notes after them.", "substrate": {"formula": "BaTiO3", "space_group": "P4mm", "lattice_lengths_A": [3.976, 3.976, 4.038], "face": "(100)", "cells_in_the_ending": 1, "outer_planes_before_relaxing": "TiO₂, BaO at 2.0 Å", "on_the_relaxed_bare_face": "each element's outermost atom lies at a depth of 0.0 Å for O, 0.1 Å for Ti and 1.9 Å for Ba", "hse06_gap_eV": 3.28, "r2scan_rvv10_gap_without_spin_orbit_coupling_eV": 2.21, "spin_orbit_coupling_included": true, "bare_ionisation_energy_eV": 7.46, "bare_electron_affinity_eV": 4.18}, "film": {"formula": "HoTl", "space_group": "Pm-3m", "lattice_lengths_A": [3.731, 3.731, 3.731], "face": "(110)", "cells_in_the_ending": 1, "outer_planes_before_relaxing": "HoTl, HoTl at 2.6 Å", "on_the_relaxed_bare_face": "each element's outermost atom lies at a depth of 0.0 Å for Tl and 0.2 Å for Ho", "note": "The lattice lengths are the unstrained crystal's, and the bare levels the strained film's.", "bare_work_function_eV": 3.89}, "fit": "5 cells of HoTl(110) on 6 of BaTiO₃(100), with [1-12] along [021], in 96.3 Å² and 200 atoms; the film is strained by +1.5% and −3.6% in the plane and +1.9% along its normal", "values": {"electron_barrier_eV": 0.03, "hole_barrier_eV": 3.26, "work_of_separation_J_per_m2": 2.83, "shortest_distance_across_A": 2.3, "interface_dipole_eV": -0.31}, "standard_errors": {"electron_barrier_eV": 0.2, "hole_barrier_eV": 0.2, "interface_dipole_eV": 0.2}, "definitions": {"electron_barrier_eV": "The substrate's conduction edge less the Fermi level.", "hole_barrier_eV": "The Fermi level less the substrate's valence edge.", "work_of_separation_J_per_m2": "The energy to part the interface into two relaxed slabs, with the film still strained.", "shortest_distance_across_A": "The shortest distance between an atom of the substrate and one of the film.", "interface_dipole_eV": "How far joining raises the film's levels against the substrate's, from where a common vacuum level puts them.", "standard_errors": "Rough allowances for tied endings, a field in a slab, charge in r²SCAN's bands or a semimetal's gap on the k-mesh. They aren't statistical, and leave out the method's own error."}, "search": ["the learned potential PET-MAD, with D3's dispersion, relaxed 32 placings of 2 pairs of endings, and has a work of separation of 2.85 J/m² for this one", "BaTiO₃ ends, before relaxing and in one cell of its face, in TiO₂, BaO at 2.0 Å", "HoTl ends, before relaxing and in one cell of its face, in HoTl, HoTl at 2.6 Å", "the potential has no spin, and was given Y in place of Ho"], "other_endings": [], "bonding": "shortest distance across 2.30 Å (Ho–O, the film's atom first); contacts within 1.17 times their covalent radii and 0.7 Å of both atoms' shortest: Ho–O 20.8 per nm² at 2.30–2.42 Å, Tl–Ti 5.2 per nm² at 3.02–3.18 Å", "structure": {"cell_A": [[7.952, 4.038, 0.0], [-7.952, 8.076, 0.0], [0.0, 0.0, 44.8]], "symbols": "Ba O Ti O O Ba O Ti O O Ba O Ti O O Ba O Ti O O Ba O Ti O O Ba O Ti O O Ba O Ti O O Ba O Ti O O Ba O Ti O O Ba O Ti O O Ba O Ti O O Ba O Ti O O Ba O Ti O O Ba O Ti O O Ba O Ti O O Ba O Ti O O Ba O Ti O O Ba O Ti O O Ba O Ti O O Ba O Ti O O Ba O Ti O O Ba O Ti O O Ba O Ti O O Ba O Ti O O Ba O Ti O O Ba O Ti O O Ba O Ti O O Ba O Ti O O Ba O Ti O O Ba O Ti O O Ho Tl Ho Tl Ho Tl Ho Tl Ho Tl Ho Tl Ho Tl Ho Tl Ho Tl Ho Tl Ho Tl Ho Tl Ho Tl Ho Tl Ho Tl Ho Tl Ho Tl Ho Tl Ho Tl Ho Tl Ho Tl Ho Tl Ho Tl Ho Tl Ho Tl", "substrate_atoms": 150, "positions_from_the_learned_potential_A": [[-3.97, 4.06, 6.64], [-2.0, 6.01, 6.6], [-1.97, 6.11, 8.49], [-1.99, 8.01, 8.5], [-3.98, 6.02, 8.51], [-3.97, 4.05, 10.55], [-1.99, 6.01, 10.54], [-1.99, 6.13, 12.51], [-1.99, 7.99, 12.51], [-3.98, 6.01, 12.51], [-3.98, 4.05, 14.5], [-1.99, 6.01, 14.5], [-1.99, 6.13, 16.48], [-1.99, 7.99, 16.48], [-3.98, 6.01, 16.48], [-3.98, 4.05, 18.47], [-1.99, 6.01, 18.47], [-1.99, 6.04, 20.41], [-1.99, 8.05, 20.48], [-3.99, 6.03, 20.51], [3.98, 8.06, 22.41], [-1.97, 6.05, 22.52], [-2.04, 5.97, 24.43], [-1.96, 8.04, 24.62], [-4.02, 6.15, 24.53], [-3.97, 8.1, 6.64], [-2.0, 10.04, 6.6], [-1.97, 10.15, 8.49], [5.96, 3.97, 8.5], [-3.98, 10.06, 8.51], [-3.97, 8.09, 10.55], [-1.99, 10.05, 10.54], [-1.99, 10.16, 12.51], [5.96, 3.95, 12.51], [-3.98, 10.05, 12.51], [-3.98, 8.09, 14.5], [-1.99, 10.05, 14.5], [-1.99, 10.16, 16.48], [5.96, 3.95, 16.48], [-3.98, 10.05, 16.48], [-3.98, 8.09, 18.47], [-1.99, 10.05, 18.47], [-1.99, 10.09, 20.39], [5.97, 4.0, 20.49], [-3.97, 10.07, 20.5], [-3.96, 8.06, 22.35], [-1.95, 10.07, 22.57], [-1.98, 10.07, 24.46], [6.01, 4.01, 24.63], [-3.97, 10.07, 24.63], [0.01, 0.02, 6.64], [1.98, 1.97, 6.6], [2.0, 2.07, 8.49], [1.99, 3.97, 8.5], [-0.01, 1.98, 8.51], [0.0, 0.01, 10.55], [1.99, 1.97, 10.54], [1.99, 2.09, 12.51], [1.99, 3.95, 12.51], [-0.0, 1.97, 12.51], [-0.0, 0.01, 14.5], [1.99, 1.97, 14.5], [1.99, 2.09, 16.48], [1.99, 3.95, 16.48], [-0.0, 1.97, 16.48], [-0.0, 0.01, 18.47], [1.99, 1.97, 18.47], [1.98, 2.01, 20.37], [2.0, 3.99, 20.49], [0.02, 2.0, 20.49], [7.94, 4.04, 22.37], [1.98, 1.97, 22.61], [1.97, 2.0, 24.46], [1.98, 4.03, 24.67], [0.01, 1.99, 24.76], [0.01, 4.06, 6.64], [1.98, 6.01, 6.6], [2.0, 6.11, 8.49], [1.99, 8.01, 8.5], [-0.01, 6.02, 8.51], [0.0, 4.05, 10.55], [1.99, 6.01, 10.54], [1.99, 6.13, 12.51], [1.99, 7.99, 12.51], [-0.0, 6.01, 12.51], [-0.0, 4.05, 14.5], [1.99, 6.01, 14.5], [1.99, 6.13, 16.48], [1.99, 7.99, 16.48], [-0.0, 6.01, 16.48], [-0.0, 4.05, 18.47], [1.99, 6.01, 18.47], [1.99, 6.06, 20.41], [1.99, 8.06, 20.5], [0.0, 6.04, 20.48], [0.01, 4.03, 22.36], [1.96, 6.03, 22.52], [2.04, 6.1, 24.41], [1.83, 8.09, 24.56], [0.01, 6.06, 24.72], [0.01, 8.1, 6.64], [1.98, 10.04, 6.6], [-5.95, 6.11, 8.49], [-5.97, 8.01, 8.5], [-0.01, 10.06, 8.51], [0.0, 8.09, 10.55], [1.99, 10.05, 10.54], [-5.96, 6.13, 12.51], [-5.96, 7.99, 12.51], [-0.0, 10.05, 12.51], [-0.0, 8.09, 14.5], [1.99, 10.05, 14.5], [-5.96, 6.13, 16.48], [-5.96, 7.99, 16.48], [-0.0, 10.05, 16.48], [-0.0, 8.09, 18.47], [1.99, 10.05, 18.47], [1.98, 10.08, 20.37], [-5.96, 8.05, 20.49], [0.0, 10.07, 20.49], [-0.03, 8.03, 22.36], [1.92, 10.11, 22.57], [2.01, 10.01, 24.36], [-6.02, 8.03, 24.8], [0.03, 10.08, 24.88], [3.99, 4.06, 6.64], [5.96, 6.01, 6.6], [-1.97, 2.07, 8.49], [-1.99, 3.97, 8.5], [3.97, 6.02, 8.51], [3.98, 4.05, 10.55], [5.96, 6.01, 10.54], [-1.99, 2.09, 12.51], [-1.99, 3.95, 12.51], [3.98, 6.01, 12.51], [3.98, 4.05, 14.5], [5.96, 6.01, 14.5], [-1.99, 2.09, 16.48], [-1.99, 3.95, 16.48], [3.98, 6.01, 16.48], [3.98, 4.05, 18.47], [5.96, 6.01, 18.47], [5.96, 6.05, 20.41], [-1.99, 4.01, 20.49], [3.98, 6.04, 20.51], [3.98, 4.01, 22.35], [-1.93, 1.98, 22.51], [-2.04, 2.07, 24.4], [-1.83, 4.02, 24.5], [4.0, 5.91, 24.43], [0.65, 10.45, 38.05], [-2.53, 10.05, 38.2], [6.22, 3.6, 35.33], [-0.14, 8.85, 35.34], [0.65, 10.46, 32.62], [-2.53, 10.06, 32.62], [6.0, 3.85, 29.87], [-0.35, 9.0, 29.66], [7.85, 4.06, 26.09], [-2.2, 10.05, 27.53], [3.83, 4.8, 38.05], [0.65, 4.39, 38.2], [1.45, 6.02, 35.33], [3.04, 3.19, 35.34], [3.83, 4.81, 32.62], [0.65, 4.41, 32.62], [1.01, 6.22, 29.79], [2.83, 3.57, 30.02], [4.01, 4.09, 25.95], [2.06, 2.01, 27.65], [-0.94, 7.22, 38.05], [-4.12, 6.82, 38.2], [-3.33, 8.44, 35.33], [-1.73, 5.62, 35.34], [-0.94, 7.23, 32.62], [-4.12, 6.83, 32.62], [-3.6, 8.56, 29.8], [-2.04, 5.77, 30.19], [-0.06, 7.99, 26.03], [-2.57, 5.56, 27.39], [2.24, 1.57, 38.05], [-0.94, 1.16, 38.2], [-0.14, 2.79, 35.33], [-6.5, 8.04, 35.34], [2.24, 1.58, 32.62], [-0.94, 1.17, 32.62], [-0.31, 2.91, 29.83], [-6.77, 8.0, 29.69], [-3.96, 8.03, 25.92], [-2.16, 2.25, 27.47], [-2.53, 3.99, 38.05], [2.24, 7.62, 38.2], [-4.92, 5.21, 35.33], [4.63, 6.42, 35.34], [-2.53, 4.0, 32.62], [2.24, 7.64, 32.62], [-5.14, 5.28, 29.51], [4.26, 6.55, 30.04], [0.02, 4.09, 25.99], [2.76, 6.93, 27.31]], "relaxed_positions_A": [[-3.97, 4.06, 6.64], [-2.0, 6.01, 6.6], [-1.97, 6.11, 8.49], [-1.99, 8.01, 8.5], [-3.98, 6.02, 8.51], [-3.97, 4.05, 10.55], [-1.99, 6.01, 10.54], [-1.99, 6.13, 12.51], [-1.99, 7.99, 12.51], [-3.98, 6.01, 12.51], [-3.98, 4.05, 14.5], [-1.99, 6.01, 14.5], [-1.99, 6.13, 16.48], [-1.99, 7.99, 16.48], [-3.98, 6.01, 16.48], [-3.98, 4.05, 18.47], [-1.99, 6.01, 18.47], [-1.99, 6.03, 20.42], [-2.0, 8.05, 20.48], [-4.0, 6.03, 20.53], [3.98, 8.04, 22.45], [-1.97, 6.05, 22.53], [-2.05, 5.98, 24.44], [-1.96, 8.02, 24.64], [-4.03, 6.15, 24.55], [-3.97, 8.1, 6.64], [-2.0, 10.04, 6.6], [-1.97, 10.15, 8.49], [5.96, 3.97, 8.5], [-3.98, 10.06, 8.51], [-3.97, 8.09, 10.55], [-1.99, 10.05, 10.54], [-1.99, 10.16, 12.51], [5.96, 3.95, 12.51], [-3.98, 10.05, 12.51], [-3.98, 8.09, 14.5], [-1.99, 10.05, 14.5], [-1.99, 10.16, 16.48], [5.96, 3.95, 16.48], [-3.98, 10.05, 16.48], [-3.98, 8.09, 18.47], [-1.99, 10.05, 18.47], [-1.98, 10.08, 20.4], [5.97, 4.0, 20.49], [-3.97, 10.07, 20.52], [-3.96, 8.05, 22.33], [-1.95, 10.07, 22.61], [-1.99, 10.07, 24.5], [6.0, 4.02, 24.66], [-3.97, 10.08, 24.7], [0.01, 0.02, 6.64], [1.98, 1.97, 6.6], [2.0, 2.07, 8.49], [1.99, 3.97, 8.5], [-0.01, 1.98, 8.51], [0.0, 0.01, 10.55], [1.99, 1.97, 10.54], [1.99, 2.09, 12.51], [1.99, 3.95, 12.51], [0.0, 1.97, 12.51], [0.0, 0.01, 14.5], [1.99, 1.97, 14.5], [1.99, 2.09, 16.48], [1.99, 3.95, 16.48], [0.0, 1.97, 16.48], [0.0, 0.01, 18.47], [1.99, 1.97, 18.47], [1.98, 2.0, 20.38], [2.0, 4.0, 20.49], [0.02, 1.99, 20.5], [7.93, 4.03, 22.36], [1.98, 1.98, 22.64], [1.98, 2.0, 24.49], [1.94, 4.05, 24.76], [-0.01, 1.98, 24.79], [0.01, 4.06, 6.64], [1.98, 6.01, 6.6], [2.0, 6.11, 8.49], [1.99, 8.01, 8.5], [-0.01, 6.02, 8.51], [0.0, 4.05, 10.55], [1.99, 6.01, 10.54], [1.99, 6.13, 12.51], [1.99, 7.99, 12.51], [0.0, 6.01, 12.51], [0.0, 4.05, 14.5], [1.99, 6.01, 14.5], [1.99, 6.13, 16.48], [1.99, 7.99, 16.48], [0.0, 6.01, 16.48], [0.0, 4.05, 18.47], [1.99, 6.01, 18.47], [1.99, 6.05, 20.41], [1.99, 8.06, 20.51], [-0.0, 6.03, 20.49], [-0.01, 4.01, 22.33], [1.94, 6.02, 22.56], [2.0, 6.06, 24.42], [1.79, 8.08, 24.6], [-0.01, 6.04, 24.79], [0.01, 8.1, 6.64], [1.98, 10.04, 6.6], [-5.95, 6.11, 8.49], [-5.97, 8.01, 8.5], [-0.01, 10.06, 8.51], [0.0, 8.09, 10.55], [1.99, 10.05, 10.54], [-5.96, 6.13, 12.51], [-5.96, 7.99, 12.51], [0.0, 10.05, 12.51], [0.0, 8.09, 14.5], [1.99, 10.05, 14.5], [-5.96, 6.13, 16.48], [-5.96, 7.99, 16.48], [0.0, 10.05, 16.48], [0.0, 8.09, 18.47], [1.99, 10.05, 18.47], [1.99, 10.07, 20.38], [-5.96, 8.05, 20.5], [0.0, 10.07, 20.5], [-0.03, 8.04, 22.34], [1.91, 10.11, 22.61], [1.99, 10.02, 24.42], [-6.05, 8.02, 24.83], [0.02, 10.09, 24.97], [3.99, 4.06, 6.64], [5.96, 6.01, 6.6], [-1.97, 2.07, 8.49], [-1.99, 3.97, 8.5], [3.97, 6.02, 8.51], [3.98, 4.05, 10.55], [5.96, 6.01, 10.54], [-1.99, 2.09, 12.51], [-1.99, 3.95, 12.51], [3.98, 6.01, 12.51], [3.98, 4.05, 14.5], [5.96, 6.01, 14.5], [-1.99, 2.09, 16.48], [-1.99, 3.95, 16.48], [3.98, 6.01, 16.48], [3.98, 4.05, 18.47], [5.96, 6.01, 18.47], [5.96, 6.05, 20.43], [-2.0, 4.01, 20.5], [3.97, 6.04, 20.52], [3.99, 4.01, 22.33], [-1.94, 1.97, 22.52], [-2.04, 2.05, 24.43], [-1.85, 4.01, 24.49], [3.97, 5.89, 24.46], [0.64, 10.53, 37.99], [-2.53, 10.13, 38.14], [6.21, 3.68, 35.27], [-0.15, 8.93, 35.27], [0.64, 10.55, 32.56], [-2.54, 10.14, 32.56], [6.02, 3.88, 29.81], [-0.33, 9.01, 29.78], [7.85, 4.07, 26.06], [-2.19, 10.04, 27.55], [3.82, 4.88, 37.99], [0.65, 4.48, 38.14], [1.44, 6.1, 35.27], [3.03, 3.28, 35.27], [3.82, 4.89, 32.56], [0.64, 4.49, 32.56], [1.13, 6.23, 29.65], [2.85, 3.56, 30.01], [3.99, 4.09, 25.92], [2.03, 2.02, 27.64], [-0.95, 7.3, 37.99], [-4.12, 6.9, 38.14], [-3.33, 8.53, 35.27], [-1.74, 5.7, 35.27], [-0.95, 7.32, 32.56], [-4.13, 6.91, 32.56], [-3.57, 8.55, 29.74], [-1.93, 5.79, 30.17], [-0.07, 7.99, 26.0], [-2.51, 5.65, 27.4], [2.23, 1.65, 37.99], [-0.94, 1.25, 38.14], [-0.15, 2.87, 35.27], [-6.51, 8.12, 35.27], [2.23, 1.66, 32.56], [-0.95, 1.26, 32.56], [-0.31, 2.97, 29.72], [-6.74, 8.03, 29.68], [-3.98, 8.04, 25.89], [-2.12, 2.13, 27.47], [-2.54, 4.07, 37.99], [2.24, 7.71, 38.14], [-4.92, 5.3, 35.27], [4.62, 6.51, 35.27], [-2.54, 4.09, 32.56], [2.23, 7.72, 32.56], [-5.07, 5.34, 29.49], [4.34, 6.64, 30.05], [-0.06, 4.04, 25.95], [2.86, 7.11, 27.29]], "largest_force_eV_per_A": 0.074}, "notes_on_the_results": {"warnings": ["The Fermi level has reached r²SCAN's own conduction band, whose carriers hold it back, so the barriers are less sure. The edges are read just behind the relaxed atoms.", "The joined cell has rearranged, moving an atom of Tl in HoTl by 2.9 Å, and another search could end elsewhere."]}, "run_times": ["structure search with the learned potential PET-MAD and D3 (200 atoms): 801 s on 16 vCPUs (AMD EPYC).", "r²SCAN+rVV10 potentials and edges of a bulk crystal in our DFT code (5 atoms): 7 s on 16 vCPUs (Intel Xeon).", "HSE06 band edges of a bulk crystal in our DFT code (5 atoms): 14 s on 16 vCPUs (Intel Xeon).", "r²SCAN+rVV10 relaxation of a slab in our DFT code, 3 runs (50 to 200 atoms): 61 to 707 s each on 16 vCPUs (AMD EPYC, Intel Xeon).", "r²SCAN+rVV10 single point of a slab in our DFT code (200 atoms): 367 s on 60 vCPUs (Intel Xeon).", "r²SCAN+rVV10 single point of a slab in our DFT code, 2 runs (50 to 150 atoms): 185 to 215 s each on 16 vCPUs (AMD EPYC, Intel Xeon)."]}